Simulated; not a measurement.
{"series": "Pairs of Y on a site of Hf with a defect on a site of Hf in polar orthorhombic HfO2, at the charge -2", "what_changes": "the partner", "about": "These values are gathered from the members' own records, and the series may have further members that aren't given here. A pair of members is compared in the methods that have both. The methods disagree on it if two put it in opposite orders, each by more than any stated margin, and it's otherwise too close to tell if one is within that margin. Signs are counted likewise. A percentage is null where the mean size is within the margin. Agreement between methods doesn't show that they're right.", "quantities": [{"quantity": "the relaxation volume with the Fermi level tied to the valence band's edge, in Å³", "methods_and_checks": ["Plane-wave PAW DFT, from supercells' stresses, with each method on its own lattice. Against measurements, and as a share of their mean size, HSE06 missed the volumes of 12 dopants in Si, Ge, GaAs and diamond by 20% on average, the pressure shifts of 16 levels in Si, Ge, GaAs and InP by 19%, and the traceless dipoles of 6 defects in Si and diamond by 26%, with every clear sign right. Most of those levels' shifts are largely the band's own. No other host was checked, and so no oxide or nitride."], "members": [{"member": "Al on a site of Hf", "HSE06": 4.8, "DD-r²SCAN": 5.0, "r²SCAN": 5.1}, {"member": "La on a site of Hf", "note": "In the search this pair lay above its separated parts at every Fermi level, so it isn't bound, and would last only while they can't move.", "HSE06": 22.2, "DD-r²SCAN": 22.6, "r²SCAN": 22.7}, {"member": "Y on a site of Hf", "note": "In the search this pair lay above its separated parts at every Fermi level, so it isn't bound, and would last only while they can't move.", "HSE06": 15.0, "DD-r²SCAN": 15.3, "r²SCAN": 15.4}], "agreement": {"margin": 0.7, "all methods": {"on_each_member's_sign": {"agree": 3, "disagree": 0}, "on_each_pair's_order": {"agree": 3, "disagree": 0}}, "DD-r²SCAN against HSE06": {"on_each_member's_sign": {"agree": 3, "disagree": 0}, "on_each_pair's_order": {"agree": 3, "disagree": 0}, "mean_difference": 0.3, "mean_absolute_difference_as_percent_of_the_mean_size": 2.1, "mean_absolute_difference_in_changes_between_members_as_percent_of_their_mean_size": 1.1}, "r²SCAN against HSE06": {"on_each_member's_sign": {"agree": 3, "disagree": 0}, "on_each_pair's_order": {"agree": 3, "disagree": 0}, "mean_difference": 0.4, "mean_absolute_difference_as_percent_of_the_mean_size": 2.9, "mean_absolute_difference_in_changes_between_members_as_percent_of_their_mean_size": 1.1}}}]}